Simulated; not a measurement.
{"series": "Diffusion of B as an interstitial along grain boundaries of CoAl (CsCl type)", "what_changes": "the boundary", "about": "These values are gathered from the members' own records, and the series may have further members that aren't given here. A pair of members is compared in the methods that have both. The methods disagree on it if two put it in opposite orders, each by more than any stated margin, and it's otherwise too close to tell if one is within that margin. Signs are counted likewise. A percentage is null where the mean size is within the margin. Agreement between methods doesn't show that they're right.", "quantities": [{"quantity": "migration barrier in the easiest direction, in eV", "methods_and_checks": ["Each migration barrier counts from the lowest state in its own cell, so a boundary that binds the mover can have a higher one than the crystal and still carry more. A migration barrier leaves out the cost of forming the defect. Antisites weren't sought beside a guest, while one of the host's own defects stands for any small group that was found with that atom less or more. Too few measurements could be compared to pass or fail our migration barriers in conducting compounds. The mean error of r²SCAN was 1.56 eV for 3 loosely measured activation energies of guests in films of TiN (205% of their size, with all of ours too high). Such measurements disagree widely, and a film may have open gaps between its grains."], "members": [{"member": "Σ3 (112)[1-10] symmetric tilt boundary"}, {"member": "Σ5 (310)[001] symmetric tilt boundary"}, {"member": "Σ9 (221)[1-10] symmetric tilt boundary"}]}, {"quantity": "segregation energy of the lowest state, in eV (negative where it's bound)", "methods_and_checks": ["Each migration barrier counts from the lowest state in its own cell, so a boundary that binds the mover can have a higher one than the crystal and still carry more. A migration barrier leaves out the cost of forming the defect. Antisites weren't sought beside a guest, while one of the host's own defects stands for any small group that was found with that atom less or more. Too few measurements could be compared to pass or fail our migration barriers in conducting compounds. The mean error of r²SCAN was 1.56 eV for 3 loosely measured activation energies of guests in films of TiN (205% of their size, with all of ours too high). Such measurements disagree widely, and a film may have open gaps between its grains."], "members": [{"member": "Σ3 (112)[1-10] symmetric tilt boundary"}, {"member": "Σ5 (310)[001] symmetric tilt boundary"}, {"member": "Σ9 (221)[1-10] symmetric tilt boundary"}]}, {"quantity": "migration barrier in the easiest direction less the perfect crystal's, in eV", "methods_and_checks": ["Each migration barrier counts from the lowest state in its own cell, so a boundary that binds the mover can have a higher one than the crystal and still carry more. A migration barrier leaves out the cost of forming the defect. Antisites weren't sought beside a guest, while one of the host's own defects stands for any small group that was found with that atom less or more. Too few measurements could be compared to pass or fail our migration barriers in conducting compounds. The mean error of r²SCAN was 1.56 eV for 3 loosely measured activation energies of guests in films of TiN (205% of their size, with all of ours too high). Such measurements disagree widely, and a film may have open gaps between its grains."], "members": [{"member": "Σ3 (112)[1-10] symmetric tilt boundary"}, {"member": "Σ5 (310)[001] symmetric tilt boundary"}, {"member": "Σ9 (221)[1-10] symmetric tilt boundary"}]}, {"quantity": "activation energy of that mover's dilute flux in the easiest direction less the perfect crystal's, in eV (with the segregation energy counted)", "methods_and_checks": ["Each migration barrier counts from the lowest state in its own cell, so a boundary that binds the mover can have a higher one than the crystal and still carry more. A migration barrier leaves out the cost of forming the defect. Antisites weren't sought beside a guest, while one of the host's own defects stands for any small group that was found with that atom less or more. Too few measurements could be compared to pass or fail our migration barriers in conducting compounds. The mean error of r²SCAN was 1.56 eV for 3 loosely measured activation energies of guests in films of TiN (205% of their size, with all of ours too high). Such measurements disagree widely, and a film may have open gaps between its grains."], "members": [{"member": "Σ3 (112)[1-10] symmetric tilt boundary"}, {"member": "Σ5 (310)[001] symmetric tilt boundary"}, {"member": "Σ9 (221)[1-10] symmetric tilt boundary"}]}]}